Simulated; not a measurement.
{"series": "Thermal ALD from Ti(CH3CH(CH3)O)4 and AlH3(N(CH3)3)", "what_changes": "the film or its face", "about": "These values are gathered from the members' own records, and the series may have further members that aren't given here. A pair of members is compared in the methods that have both. The methods disagree on it if two put it in opposite orders, each by more than any stated margin, and it's otherwise too close to tell if one is within that margin. Signs are counted likewise. A percentage is null where the mean size is within the margin. Agreement between methods doesn't show that they're right.", "quantities": [{"quantity": "the lowest temperature at which one dose of the precursor by itself leaves a C atom a nm² in broken ligands, in K", "methods_and_checks": ["Our own mean-field simulations of thermal ALD on one face of the film, every 25 °C from 50 to 650 °C, with rate constants from plane-wave DFT: rev-vdW-DF2's structures and vibrations, and each functional's single points. Doses are 10 Pa of the precursor for 2 s and 100 Pa of each co-reactant for 10 s. optB88-vdW is close kin to rev-vdW-DF2, and RPBE has no dispersion, which can give a molecule a false barrier to landing. The model has only the film's own surface and buries free carbon only where a quantity says so, so it can miss the decomposition that ends a real window. It assumes that by-products never return, so that an uphill cycle can run, that a dose of Si or B limits itself, and that just one layer of a compound film can react in a cycle, and mixes freely. It also assumes that H and a co-reactant's own species don't crowd the precursor's, though in DFT's layers they do. Many windows rest on that, so a note gives rev-vdW-DF2's value with shared crowding where it differs. Each cycle has its own list of steps, whose choice can change a carbon-bearing precursor's growth hundreds of times, and decide whether there is any. A full layer can jam, since a step's products need their whole size in it, which can give a false lack of growth. Growth can be very sensitive to those sizes: making one residue 7% smaller cut one cycle's a hundredfold, and giving fragments that differ only in H their own sizes, in place of one, moved some onsets by over 200 K, in several functionals alike. Growth counts as the film's where it's near its composition, the precursor doesn't go on depositing with its residues, and no one foreign solid stays favoured, with over one atom a nm² of its foreign elements on the face, through all the doses (in unlimited growth, the precursor's) of the last cycle, or of most of the last ones where they swing. One usually is after some dose, so a real film may be impure. Growth doesn't count as self-limited where a longer dose of the precursor, or of a co-reactant with Al or Zn, was found to raise the deposit steeply, to several layers. All four functionals put every checked deposition from a halide, a carbonyl or RuO4 too far uphill, by about half of its enthalpy's mean size, so a lack of growth, or etching, may be false even where they agree. This model missed our pass mark against published processes (70% of each outcome right, and temperatures within 50 K, better than guessing their median and 75% in order). So did an earlier version, whose cases guided its changes. It ran at its own doses, on flat faces, and is fitted to no case, but wasn't built blind to any. Growth counted, self-limited or not, at any temperature that the paper tried, unless one foreign solid stayed favoured. The figures are rev-vdW-DF2's. Its new cases are too few for a pass. Of 6 processes that grew the metal, it grew it in 3, but all of those are just old cases with one more dose. In 6 that grew an oxide or a nitride, it grew no metal, but nothing else either. For 7 precursors, its temperatures of decomposition were a mean 219 K from the published ones (42% of the absolute temperature; +162 K with its sign), or 120 K (23%; +40 K) if their carbon can become graphite, against 85 K for guessing their median. Many of the published ones are only upper bounds, and one is disputed. On the old cases, which are no test of the changes, it grew the metal in 19 of the 24 that did (RPBE in 4, and rev-vdW-DF2 in 2 if every adsorbate crowds every other), and wrongly in 3 of the 11 that didn't. It was off by 78 K (16%; +58 K) in 18 lowest reported temperatures of growth, against 47 K for guessing, and by 267 K (50%; +255 K) in 8 of decomposition, or 126 K (24%; +37 K) with graphite, against 86 K. Temperatures outside 50 to 650 °C count as those ends, and without graphite 9 of the 15 precursors didn't decompose below 650 °C. Most of the processes that grew the metal burn the ligands of Ru, Rh or Ir, and none confirms the model's growth from a chloride, or of a silicide or an aluminide. The model also missed our pass mark on published processes for Co, Cu, Ni, Pt, W and four nitrides, with no silicide or aluminide among them. They were listed beforehand, but the model was then changed after runs on closely related cycles, and a few weren't calculated. In rev-vdW-DF2 it grew the metal in 13 of 15 that did (7 if every adsorbate crowds every other, and 4 in RPBE), though two of those were only a Cu precursor's own decomposition. The count stayed at 13 until more of nitrogen's steps were added, which made it 14, but that came after these results had been seen, so the gain is no test. It grew the metal in just 2 of 12 more that had been set aside as poorer tests. It grew a conducting nitride in 2 of 10 that did, and only from 450 °C. Of 28 that gave an oxide, another nitride or nothing, it wrongly grew the conductor in 11 (4 with that crowding), and nothing in 14. With O₂ or O₃ as the only co-reactant, all 12 processes of Co, Cu, Ni and W really gave oxides, but it gave the metal in 7. It was off by a mean 122 K (23% of the absolute temperature; +89 K with its sign) in 11 lowest reported temperatures of growth, most of all on the nitrides, against 79 K for guessing their median. In 11 temperatures of decomposition, many only bounds and none on Cu or Ni, it was off by 264 K (51%; +264 K), or 135 K (26%; +84 K) with graphite, against 66 K. Those figures count as 650 °C the 2 that didn't grow below that, and the 7 that didn't decompose (1 with graphite)."], "members": [{"member": "Al₃Ti(110)", "note": "None up to 923 K in RPBE. Perhaps lower in rev-vdW-DF2 and optB88-vdW. The precursor's carbon has no sink in the model's main runs, so any that stays shuts the face, and limits the growth by assumption. A lack of deposition by the precursor alone, or a window's upper end, is therefore no sign that it's stable. In the other limit, if its carbon can also become graphite with no barrier, which may be too easy, the precursor alone still stops up to 650 °C in rev-vdW-DF2. Other residues, or fragments that don't reach bare C, can still shut the face, so that is no sign of stability either. Near or below the simulated amounts of O*, DFT's layers rebuild the face or react, so their saturation is unsure, and a real face may go on reacting.", "rev-vdW-DF2": 323.0, "r²SCAN+rVV10": 348.0, "optB88-vdW": 323.0}, {"member": "γ-TiAl(110)", "note": "None up to 923 K in RPBE. With shared crowding, 348 K. The precursor's carbon has no sink in the model's main runs, so any that stays shuts the face, and limits the growth by assumption. A lack of deposition by the precursor alone, or a window's upper end, is therefore no sign that it's stable. In the other limit, if its carbon can also become graphite with no barrier, which may be too easy, the precursor alone still stops up to 650 °C in rev-vdW-DF2. Other residues, or fragments that don't reach bare C, can still shut the face, so that is no sign of stability either. Near or below the simulated amounts of C* and O*, DFT's layers rebuild the face or react, so their saturation is unsure, and a real face may go on reacting.", "rev-vdW-DF2": 498.0, "r²SCAN+rVV10": 573.0, "optB88-vdW": 523.0}], "agreement": {"margin": 25.0, "all methods": {"on_each_member's_sign": {"agree": 2, "disagree": 0}, "on_each_pair's_order": {"agree": 1, "disagree": 0}}, "r²SCAN+rVV10 against rev-vdW-DF2": {"on_each_member's_sign": {"agree": 2, "disagree": 0}, "on_each_pair's_order": {"agree": 1, "disagree": 0}, "mean_difference": 50.0, "mean_absolute_difference_as_percent_of_the_mean_size": 12.2, "mean_absolute_difference_in_changes_between_members_as_percent_of_their_mean_size": 28.6}, "optB88-vdW against rev-vdW-DF2": {"on_each_member's_sign": {"agree": 2, "disagree": 0}, "on_each_pair's_order": {"agree": 1, "disagree": 0}, "mean_difference": 12.5, "mean_absolute_difference_as_percent_of_the_mean_size": 3.0, "mean_absolute_difference_in_changes_between_members_as_percent_of_their_mean_size": 14.3}}}, {"quantity": "the width of the film's window of self-limited growth up to 400 °C, in K (25 for each temperature in it)", "methods_and_checks": ["Our own mean-field simulations of thermal ALD on one face of the film, every 25 °C from 50 to 650 °C, with rate constants from plane-wave DFT: rev-vdW-DF2's structures and vibrations, and each functional's single points. Doses are 10 Pa of the precursor for 2 s and 100 Pa of each co-reactant for 10 s. optB88-vdW is close kin to rev-vdW-DF2, and RPBE has no dispersion, which can give a molecule a false barrier to landing. The model has only the film's own surface and buries free carbon only where a quantity says so, so it can miss the decomposition that ends a real window. It assumes that by-products never return, so that an uphill cycle can run, that a dose of Si or B limits itself, and that just one layer of a compound film can react in a cycle, and mixes freely. It also assumes that H and a co-reactant's own species don't crowd the precursor's, though in DFT's layers they do. Many windows rest on that, so a note gives rev-vdW-DF2's value with shared crowding where it differs. Each cycle has its own list of steps, whose choice can change a carbon-bearing precursor's growth hundreds of times, and decide whether there is any. A full layer can jam, since a step's products need their whole size in it, which can give a false lack of growth. Growth can be very sensitive to those sizes: making one residue 7% smaller cut one cycle's a hundredfold, and giving fragments that differ only in H their own sizes, in place of one, moved some onsets by over 200 K, in several functionals alike. Growth counts as the film's where it's near its composition, the precursor doesn't go on depositing with its residues, and no one foreign solid stays favoured, with over one atom a nm² of its foreign elements on the face, through all the doses (in unlimited growth, the precursor's) of the last cycle, or of most of the last ones where they swing. One usually is after some dose, so a real film may be impure. Growth doesn't count as self-limited where a longer dose of the precursor, or of a co-reactant with Al or Zn, was found to raise the deposit steeply, to several layers. All four functionals put every checked deposition from a halide, a carbonyl or RuO4 too far uphill, by about half of its enthalpy's mean size, so a lack of growth, or etching, may be false even where they agree. This model missed our pass mark against published processes (70% of each outcome right, and temperatures within 50 K, better than guessing their median and 75% in order). So did an earlier version, whose cases guided its changes. It ran at its own doses, on flat faces, and is fitted to no case, but wasn't built blind to any. Growth counted, self-limited or not, at any temperature that the paper tried, unless one foreign solid stayed favoured. The figures are rev-vdW-DF2's. Its new cases are too few for a pass. Of 6 processes that grew the metal, it grew it in 3, but all of those are just old cases with one more dose. In 6 that grew an oxide or a nitride, it grew no metal, but nothing else either. For 7 precursors, its temperatures of decomposition were a mean 219 K from the published ones (42% of the absolute temperature; +162 K with its sign), or 120 K (23%; +40 K) if their carbon can become graphite, against 85 K for guessing their median. Many of the published ones are only upper bounds, and one is disputed. On the old cases, which are no test of the changes, it grew the metal in 19 of the 24 that did (RPBE in 4, and rev-vdW-DF2 in 2 if every adsorbate crowds every other), and wrongly in 3 of the 11 that didn't. It was off by 78 K (16%; +58 K) in 18 lowest reported temperatures of growth, against 47 K for guessing, and by 267 K (50%; +255 K) in 8 of decomposition, or 126 K (24%; +37 K) with graphite, against 86 K. Temperatures outside 50 to 650 °C count as those ends, and without graphite 9 of the 15 precursors didn't decompose below 650 °C. Most of the processes that grew the metal burn the ligands of Ru, Rh or Ir, and none confirms the model's growth from a chloride, or of a silicide or an aluminide. The model also missed our pass mark on published processes for Co, Cu, Ni, Pt, W and four nitrides, with no silicide or aluminide among them. They were listed beforehand, but the model was then changed after runs on closely related cycles, and a few weren't calculated. In rev-vdW-DF2 it grew the metal in 13 of 15 that did (7 if every adsorbate crowds every other, and 4 in RPBE), though two of those were only a Cu precursor's own decomposition. The count stayed at 13 until more of nitrogen's steps were added, which made it 14, but that came after these results had been seen, so the gain is no test. It grew the metal in just 2 of 12 more that had been set aside as poorer tests. It grew a conducting nitride in 2 of 10 that did, and only from 450 °C. Of 28 that gave an oxide, another nitride or nothing, it wrongly grew the conductor in 11 (4 with that crowding), and nothing in 14. With O₂ or O₃ as the only co-reactant, all 12 processes of Co, Cu, Ni and W really gave oxides, but it gave the metal in 7. It was off by a mean 122 K (23% of the absolute temperature; +89 K with its sign) in 11 lowest reported temperatures of growth, most of all on the nitrides, against 79 K for guessing their median. In 11 temperatures of decomposition, many only bounds and none on Cu or Ni, it was off by 264 K (51%; +264 K), or 135 K (26%; +84 K) with graphite, against 66 K. Those figures count as 650 °C the 2 that didn't grow below that, and the 7 that didn't decompose (1 with graphite)."], "members": [{"member": "Al₃Ti(110)", "note": "The precursor's carbon has no sink in the model's main runs, so any that stays shuts the face, and limits the growth by assumption. A lack of deposition by the precursor alone, or a window's upper end, is therefore no sign that it's stable. In the other limit, if its carbon can also become graphite with no barrier, which may be too easy, the precursor alone still stops up to 650 °C in rev-vdW-DF2. Other residues, or fragments that don't reach bare C, can still shut the face, so that is no sign of stability either. Near or below the simulated amounts of O*, DFT's layers rebuild the face or react, so their saturation is unsure, and a real face may go on reacting.", "rev-vdW-DF2": 0.0, "r²SCAN+rVV10": 0.0, "optB88-vdW": 0.0, "RPBE": 0.0}, {"member": "γ-TiAl(110)", "note": "The precursor's carbon has no sink in the model's main runs, so any that stays shuts the face, and limits the growth by assumption. A lack of deposition by the precursor alone, or a window's upper end, is therefore no sign that it's stable. In the other limit, if its carbon can also become graphite with no barrier, which may be too easy, the precursor alone still stops up to 650 °C in rev-vdW-DF2. Other residues, or fragments that don't reach bare C, can still shut the face, so that is no sign of stability either. Near or below the simulated amounts of C* and O*, DFT's layers rebuild the face or react, so their saturation is unsure, and a real face may go on reacting.", "rev-vdW-DF2": 0.0, "r²SCAN+rVV10": 0.0, "optB88-vdW": 0.0, "RPBE": 0.0}], "agreement": {"margin": 25.0, "all methods but RPBE": {"on_each_member's_sign": {"agree": 0, "disagree": 0, "too_close_to_tell": 2}, "on_each_pair's_order": {"agree": 0, "disagree": 0, "too_close_to_tell": 1}}, "all methods": {"on_each_member's_sign": {"agree": 0, "disagree": 0, "too_close_to_tell": 2}, "on_each_pair's_order": {"agree": 0, "disagree": 0, "too_close_to_tell": 1}}, "r²SCAN+rVV10 against rev-vdW-DF2": {"on_each_member's_sign": {"agree": 0, "disagree": 0, "too_close_to_tell": 2}, "on_each_pair's_order": {"agree": 0, "disagree": 0, "too_close_to_tell": 1}, "mean_difference": 0.0, "mean_absolute_difference_as_percent_of_the_mean_size": null, "mean_absolute_difference_in_changes_between_members_as_percent_of_their_mean_size": null}, "optB88-vdW against rev-vdW-DF2": {"on_each_member's_sign": {"agree": 0, "disagree": 0, "too_close_to_tell": 2}, "on_each_pair's_order": {"agree": 0, "disagree": 0, "too_close_to_tell": 1}, "mean_difference": 0.0, "mean_absolute_difference_as_percent_of_the_mean_size": null, "mean_absolute_difference_in_changes_between_members_as_percent_of_their_mean_size": null}, "RPBE against rev-vdW-DF2": {"on_each_member's_sign": {"agree": 0, "disagree": 0, "too_close_to_tell": 2}, "on_each_pair's_order": {"agree": 0, "disagree": 0, "too_close_to_tell": 1}, "mean_difference": 0.0, "mean_absolute_difference_as_percent_of_the_mean_size": null, "mean_absolute_difference_in_changes_between_members_as_percent_of_their_mean_size": null}}}]}